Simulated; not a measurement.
{"formula": "CoSc6Se5", "space_group": "C2/m", "property": "altermagnetism and spin splitting", "method": {"name": "r²SCAN", "program": "dft", "known_error": "Its classing of a given order agreed with a second analysis for all 137 antiferromagnets in our tests, so it is as sure as the calculated order and structure."}, "notes": ["In the calculated order, spins are opposed in all of the Co–Co pairs at 6.70 Å and in none at 6.72 Å. The real crystal's pattern can be another.", "The remaining notes are on the crystal's structure and ground state.", "r²SCAN can give a metal moments that are too large, or that the real one lacks, and can choose the wrong order."], "structure": {"cell": {"a": 6.715, "b": 11.639, "c": 6.7, "beta": 110.04}, "sites": [["Co", "2a", 0, 0, 0], ["Sc", "4i", 0.2219, 0, 0.7684], ["Sc", "8j", 0.2196, 0.1488, 0.223], ["Se", "2d", 0, 0.5, 0.5], ["Se", "4g", 0, 0.335, 0], ["Se", "4h", 0, 0.1749, 0.5]], "relaxed_in": "r²SCAN", "starting_structure": "a guess, made by putting other elements into another crystal's structure, and relaxing or resizing it with learned potentials"}, "values": {"is_altermagnet": false, "largest_spin_moment_within_a_sphere_μB": 0.31}, "ground_state": {"method": "r²SCAN", "program": "dft", "energy_above_hull_meV_per_atom": 0, "magnetic_order": "antiferromagnetic"}, "notes_on_the_results": {"notes": ["It isn't an altermagnet, since a translation takes one spin's atoms to the other's, which makes the two spins' bands the same at every k-point. None of the orders that were searched is one."]}}